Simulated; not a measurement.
{"formula": "Sr10Ca", "space_group": "C2/m", "property": "relaxed structure and formation energy", "method": {"name": "r²SCAN", "program": "dft", "known_error": "On alloys and other crystals with few anions or none in our tests, it missed measured formation enthalpies by 0.05 eV per atom and volumes by 1.5% on average. Its competing phases and elements may have used any of our builds. Put on one zero, their energies agreed within 0.13 meV per atom in nine of ten, but about one magnetic run in fifty ended in another state."}, "notes": ["A learned potential took the relaxation's first steps, and DFT finished it. No distortion of lower symmetry was looked for, except any that an order of spins or orbitals brings, so the crystal may be unstable against one.", "The hull is built from a list of measured and predicted phases of these elements, in the same method. Most of those were relaxed by a learned potential and then loosely by DFT, which in a few left the potential's cell as it was.", "The states at the Fermi level are averaged over about 0.1 eV.", "A label such as Sr1 counts that element's sites, in the structure's order.", "The formation energy is relative to fcc Sr (ferromagnetic in r²SCAN, unlike the real metal; the moments lower that metal by about 8 meV per Sr atom) and fcc Ca.", "Our list of phases has no other structure of this formula, so none was compared."], "caution": "Some of these results are doubtful; see the notes after them.", "values": {"formation_energy_eV_per_atom": 0.006, "energy_above_hull_meV_per_atom": 9, "cohesive_energy_eV_per_atom": 1.82, "band_gap_eV": 0.0, "states_at_fermi_level_per_eV_per_atom": 0.69, "unenhanced_sommerfeld_coefficient_mJ_per_K2_per_mol_of_atoms": 1.61, "density_g_per_cm3": 2.48, "volume_Å3_per_atom": 55.78, "magnetic_order": "ferromagnetic", "kind_of_order_is_decided_in_this_method": true, "net_moment_μB_per_formula_unit": 2.16, "dimensions_of_bonding": 3, "is_polar": false, "nearest_neighbours_Å": {"Sr–Sr": 4.21, "Sr–Ca": 4.22}, "neighbours": {"Sr1": "1 Ca at 4.22 Å and 11 Sr at 4.25 to 4.35 Å [cuboctahedron]", "Sr2": "1 Ca at 4.25 Å and 11 Sr at 4.26 to 4.35 Å [cuboctahedron]", "Sr3": "12 Sr at 4.30 to 4.34 Å [cuboctahedron]", "Sr4": "10 Sr at 4.21 to 4.35 Å and 2 Ca at 4.25 Å [cuboctahedron]", "Sr5": "10 Sr at 4.21 to 4.35 Å and 2 Ca at 4.26 Å [cuboctahedron]", "Ca": "12 Sr (2 at 4.22, 6 at 4.25 and 4 at 4.26 Å) [cuboctahedron]"}, "lowest_mixture_of_other_formulas": [{"formula": "Sr", "share_of_atoms": 0.727}, {"formula": "Sr2Ca", "space_group": "P-3m1", "share_of_atoms": 0.273, "formation_energy_eV_per_atom": -0.01, "structure_is_from": "our own calculations"}], "energy_above_that_mixture_meV_per_atom": 9}, "structure": {"cell": {"a": 21.885, "b": 6.066, "c": 9.585, "beta": 105.33}, "sites": [["Sr", "4i", 0.0898, 0, 0.4481], ["Sr", "4i", 0.1798, 0, 0.9087], ["Sr", "4i", 0.2739, 0, 0.3645], ["Sr", "4i", 0.3655, 0, 0.823], ["Sr", "4i", 0.4559, 0, 0.2696], ["Ca", "2a", 0, 0, 0]], "relaxed_in": "r²SCAN", "before_relaxation": {"source": "a guess, made by putting other elements into another crystal's structure, and relaxing or resizing it with learned potentials", "space_group": "C2/m", "cell": {"a": 21.862, "b": 6.029, "c": 9.591, "beta": 105.25}, "sites": [["Sr", "4i", 0.0903, 0, 0.4501], ["Sr", "4i", 0.1809, 0, 0.9087], ["Sr", "4i", 0.2735, 0, 0.365], ["Sr", "4i", 0.3654, 0, 0.8211], ["Sr", "4i", 0.4549, 0, 0.2705], ["Ca", "2a", 0, 0, 0]]}}, "notes_on_the_results": {"notes": ["The relaxed crystal is itself among the listed phases, one built by analogy with a form of Ba₂Sr₈Ca.", "DFT often gives a metal weak moments that the real one lacks, so this one's may not be real."]}, "run_times": {"relaxation_and_ground_state": ["The learned potential PET-MAD, first guess at the structure, which DFT may not use (11 atoms): 12 s on 4 vCPUs (AMD EPYC).", "r²SCAN single point, 2 runs (11 atoms): 16 s (72 k-points, light settings) and 23 s (16 k-points, spin-polarised) on 4 vCPUs (AMD EPYC).", "r²SCAN single point, 10 runs (11 atoms, 72 k-points, spin-polarised, light settings): 18 to 46 s each on 16 vCPUs (AMD EPYC), summing to 4.6 min.", "r²SCAN relaxation, 5 runs (11 atoms): from 23 s (160 k-points, 4 steps) to 2.3 min (72 k-points, spin-polarised, 7 steps) on 16 vCPUs (AMD EPYC), summing to 5.5 min.", "r²SCAN single point with band energies (11 atoms, 160 k-points, bands at 146 k-points, spin-polarised): 80 s on 16 vCPUs (AMD EPYC).", "Together these used 3.1 vCPU-hours."]}}